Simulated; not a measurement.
{"series": "Adsorption of the monoaminosilanes on fluorinated α-Al₂O₃(0001), with 15.3 bridging F per nm²", "what_changes": "the amino group", "about": "These values are gathered from the members' own records, and the series may have further members that aren't given here. A pair of members is compared in the methods that have both. The methods disagree on it if two put it in opposite orders, each by more than any stated margin, and it's otherwise too close to tell if one is within that margin. Signs are counted likewise. A percentage is null where the mean size is within the margin. Agreement between methods doesn't show that they're right.", "quantities": [{"quantity": "adsorption energy, in eV", "methods_and_checks": ["Plane-wave PAW DFT, with one adsorbate in a periodic slab's cell. A learned potential proposed the poses, r²SCAN+rVV10 relaxed the best, and the other functionals took its lowest structure, which they relaxed again on metals and left as it was elsewhere, so another form may be lower in them. Each value is for the lowest structure found in which the adsorbate stays whole, counted from the clean slab and the free adsorbate, and is negative for binding. A member that reacted in every start, or in effect in its lowest structure, is missing. Reactions weren't searched for and no barrier was calculated, so a member with no remark on a lower product may be only metastable too. Members can also differ in their cell, as each one's coverage shows, and unlike surfaces in their slab's thickness and in how fully they're ended."], "members": [{"member": "SiH3(NEt2)", "note": "0.7 per nm²; no bond to the surface; its class is unchecked against measurements", "r²SCAN+rVV10": -0.44, "rev-vdW-DF2": -0.36, "RPBE-D3": -0.41, "HSE06-D3": -0.53, "ωB97M-V": -0.49}, {"member": "SiH3(NiPr2)", "note": "0.7 per nm²; no bond to the surface; its class is unchecked against measurements", "r²SCAN+rVV10": -0.45, "rev-vdW-DF2": -0.39, "RPBE-D3": -0.46, "HSE06-D3": -0.54, "ωB97M-V": -0.5}, {"member": "SiH3(NSi2H6)", "note": "0.7 per nm²; no bond to the surface; its class is unchecked against measurements", "r²SCAN+rVV10": -0.39, "rev-vdW-DF2": -0.36, "RPBE-D3": -0.42, "HSE06-D3": -0.58, "ωB97M-V": -0.45}], "agreement": {"margin": 0.05, "all methods": {"on_each_member's_sign": {"agree": 3, "disagree": 0}, "on_each_pair's_order": {"agree": 0, "disagree": 0, "too_close_to_tell": 3}}, "rev-vdW-DF2 against r²SCAN+rVV10": {"on_each_member's_sign": {"agree": 3, "disagree": 0}, "on_each_pair's_order": {"agree": 0, "disagree": 0, "too_close_to_tell": 3}, "mean_difference": 0.0567, "mean_absolute_difference_as_percent_of_the_mean_size": 13.3, "mean_absolute_difference_in_changes_between_members_as_percent_of_their_mean_size": null}, "RPBE-D3 against r²SCAN+rVV10": {"on_each_member's_sign": {"agree": 3, "disagree": 0}, "on_each_pair's_order": {"agree": 0, "disagree": 0, "too_close_to_tell": 3}, "mean_difference": -0.00333, "mean_absolute_difference_as_percent_of_the_mean_size": 5.5, "mean_absolute_difference_in_changes_between_members_as_percent_of_their_mean_size": null}, "HSE06-D3 against r²SCAN+rVV10": {"on_each_member's_sign": {"agree": 3, "disagree": 0}, "on_each_pair's_order": {"agree": 0, "disagree": 0, "too_close_to_tell": 3}, "mean_difference": -0.123, "mean_absolute_difference_as_percent_of_the_mean_size": 28.9, "mean_absolute_difference_in_changes_between_members_as_percent_of_their_mean_size": null}, "ωB97M-V against r²SCAN+rVV10": {"on_each_member's_sign": {"agree": 3, "disagree": 0}, "on_each_pair's_order": {"agree": 0, "disagree": 0, "too_close_to_tell": 3}, "mean_difference": -0.0533, "mean_absolute_difference_as_percent_of_the_mean_size": 12.5, "mean_absolute_difference_in_changes_between_members_as_percent_of_their_mean_size": null}}}]}